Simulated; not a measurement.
{"material": "P-3m1 La₂O₂S(0001) on P-3m1 MgBe₂N₂(0001)", "family": "junctions of semiconductors and insulators", "design": {"substrate": "MgBe2N2", "film": "La2O2S", "fit": 1}, "method": "One abrupt interface between two stoichiometric slabs in vacuum, at 0 K, with the film strained to the substrate. Each crystal was relaxed beforehand in r²SCAN+rVV10 in VASP. The learned potential PET-MAD ranked its faces and endings, and with D3 chose the arrangement, and but for a ferromagnet set the film's thinning and inner displacements and each slab's far face, which DFT holds as they are. r²SCAN+rVV10 in our DFT code (PAW, 480 eV, dipole correction) relaxed up to 6 Å on each side of the interface, and the same atoms of each slab alone, for up to three pairs of endings. The values are those of the pair with the highest work of separation less what its two cuts cost in the potential. Band edges are those of the unstrained bulk crystals in HSE06, plus any spin–orbit shift from r²SCAN in VASP, lined up by the atoms' potentials in each slab's middle, and followed to the interface along any field there.", "check_against_measurements": {"summary": "The valence offsets were compared with published measurements on 103 pairs, whatever face was measured, and the conduction offsets on 40, many of them derived from measured gaps. They were 0.91 and 0.93 eV off (root mean square). Half of the valence offsets were within 0.38 eV, but 19 missed by over 1 eV, and the worst by 3.9 eV. Sorted afterwards, those with a face that is said to be made neutral by a partly filled plane, or with a warning of a field, did no better than predicting no change, and those with a gap of over 6 eV were about 1.2 eV off. The work and the dipole are unchecked. About a fifth of the library was added after this comparison: most of its magnets, ordered alloys and semimetals, every crystal of over 24 atoms, and those with Pr, Nd or a noble gas.", "properties": {"valence offset": {"bar": "missed, with a mean error in a change of 0.92 eV, against a bar of 0.35 and 1.76 for predicting no change", "least_change_taken_as_resolved": "0.95 eV"}, "conduction offset": {"bar": "missed, with a mean error in a change of 0.70 eV, against a bar of 0.35 and 1.42 for predicting no change", "least_change_taken_as_resolved": "0.95 eV"}}}, "warnings": ["Nothing tests whether the two crystals would react, or whether this interface could be grown. Other faces, endings or oxygen contents can give very different values."], "substrate": {"formula": "MgBe2N2", "space_group": "P-3m1", "lattice_lengths_A": [2.937, 2.937, 5.053], "face": "(0001)", "cells_in_the_ending": 1, "outer_planes_before_relaxing": "Be, N at 0.5 Å, Mg at 1.9 Å", "hse06_gap_eV": 5.43, "spin_orbit_coupling_included": false, "bare_ionisation_energy_eV": 5.26, "bare_electron_affinity_eV": -0.17}, "film": {"formula": "La2O2S", "space_group": "P-3m1", "lattice_lengths_A": [4.042, 4.042, 6.931], "face": "(0001)", "cells_in_the_ending": 1, "outer_planes_before_relaxing": "O, La at 0.6 Å, S at 2.6 Å", "hse06_gap_eV": 4.08, "spin_orbit_coupling_included": true, "bare_ionisation_energy_eV": 5.77, "bare_electron_affinity_eV": 1.69}, "fit": "4 cells of La₂O₂S(0001) on 7 of MgBe₂N₂(0001), with [1-210] along [5-4-10], in 52.3 Å² and 200 atoms; the film is strained by −3.9% and −3.9% in the plane and +3.5% along its normal", "values": {"valence_offset_eV": -1.33, "conduction_offset_eV": -2.67, "work_of_separation_J_per_m2": 0.64, "shortest_distance_across_A": 1.74, "interface_dipole_eV": -0.82, "alignment": "staggered (type II), with the lower conduction edge in La₂O₂S and the higher valence edge in MgBe₂N₂"}, "standard_errors": {}, "definitions": {"valence_offset_eV": "The film's valence edge less the substrate's.", "conduction_offset_eV": "The film's conduction edge less the substrate's.", "work_of_separation_J_per_m2": "The energy to part the interface into two relaxed slabs, with the film still strained.", "shortest_distance_across_A": "The shortest distance between an atom of the substrate and one of the film.", "interface_dipole_eV": "How far joining raises the film's levels against the substrate's, from where a common vacuum level puts them."}, "search": ["the learned potential PET-MAD, with D3's dispersion, relaxed 32 placings, and has a work of separation of 0.86 J/m² for this one", "MgBe₂N₂ ends, before relaxing and in one cell of its face, in Be, N at 0.5 Å, Mg at 1.9 Å", "La₂O₂S ends, before relaxing and in one cell of its face, in O, La at 0.6 Å, S at 2.6 Å"], "other_endings": [], "bonding": "shortest distance across 1.74 Å (O–Be, the film's atom first); contacts within 1.17 times their covalent radii and 0.7 Å of both atoms' shortest: O–Be 5.7 per nm² at 1.74 Å, La–N 1.9 per nm² at 2.88 Å, La–Be 5.7 per nm² at 2.92 Å", "structure": {"cell_A": [[-1.469, 7.631, 0.0], [-5.874, -5.087, 0.0], [0.0, 0.0, 53.76]], "symbols": "Be N Mg N Be Be N Mg N Be Be N Mg N Be Be N Mg N Be Be N Mg N Be Be N Mg N Be Be N Mg N Be Be N Mg N Be Be N Mg N Be Be N Mg N Be Be N Mg N Be Be N Mg N Be Be N Mg N Be Be N Mg N Be Be N Mg N Be Be N Mg N Be Be N Mg N Be Be N Mg N Be Be N Mg N Be Be N Mg N Be Be N Mg N Be Be N Mg N Be Be N Mg N Be Be N Mg N Be Be N Mg N Be Be N Mg N Be Be N Mg N Be Be N Mg N Be O La S La O O La S La O O La S La O O La S La O O La S La O O La S La O O La S La O O La S La O O La S La O O La S La O O La S La O O La S La O", "substrate_atoms": 140, "positions_from_the_learned_potential_A": [[-2.93, -1.7, 6.69], [-4.4, -0.85, 7.04], [-4.4, -2.54, 8.49], [-2.93, -1.69, 9.89], [-4.4, -0.85, 10.36], [-2.94, -1.7, 11.65], [-4.41, -0.85, 12.13], [-4.41, -2.54, 13.53], [-2.94, -1.7, 14.93], [-4.41, -0.85, 15.41], [-2.94, -1.7, 16.71], [-4.41, -0.85, 17.19], [-4.41, -2.54, 18.58], [-2.94, -1.7, 19.98], [-4.41, -0.85, 20.46], [-2.94, -1.71, 21.76], [-4.42, -0.86, 22.23], [-4.45, -2.53, 23.71], [-2.86, -1.77, 25.0], [-4.27, -0.92, 25.69], [-4.4, 0.85, 6.69], [-5.87, 1.7, 7.04], [-5.87, 0.0, 8.49], [-4.4, 0.85, 9.89], [-5.87, 1.7, 10.36], [-4.41, 0.85, 11.65], [-5.87, 1.7, 12.13], [-5.87, -0.0, 13.53], [-4.41, 0.85, 14.93], [-5.87, 1.7, 15.41], [-4.41, 0.85, 16.71], [-5.87, 1.7, 17.19], [-5.87, -0.0, 18.58], [-4.41, 0.85, 19.98], [-5.87, 1.7, 20.46], [-4.42, 0.84, 21.75], [-5.87, 1.7, 22.2], [-5.86, -0.05, 23.71], [-4.4, 0.86, 25.04], [-5.82, 1.73, 25.26], [-1.47, 0.85, 6.69], [-2.94, 1.7, 7.04], [-2.93, 0.0, 8.49], [-1.46, 0.85, 9.89], [-2.93, 1.7, 10.36], [-1.47, 0.85, 11.65], [-2.94, 1.7, 12.13], [-2.94, -0.0, 13.53], [-1.47, 0.85, 14.93], [-2.94, 1.7, 15.41], [-1.47, 0.85, 16.71], [-2.94, 1.7, 17.19], [-2.94, -0.0, 18.58], [-1.47, 0.85, 19.98], [-2.94, 1.7, 20.46], [-1.48, 0.86, 21.76], [-2.94, 1.69, 22.2], [-2.97, -0.03, 23.6], [-1.57, 0.82, 24.99], [-2.99, 1.72, 25.26], [-2.93, 3.39, 6.69], [-4.4, 4.24, 7.04], [-4.4, 2.55, 8.49], [-2.93, 3.39, 9.89], [-4.4, 4.24, 10.36], [-2.94, 3.39, 11.65], [-4.41, 4.24, 12.13], [-4.41, 2.54, 13.53], [-2.94, 3.39, 14.93], [-4.41, 4.24, 15.41], [-2.94, 3.39, 16.71], [-4.41, 4.24, 17.19], [-4.41, 2.54, 18.58], [-2.94, 3.39, 19.98], [-4.41, 4.24, 20.46], [-2.92, 3.38, 21.75], [-4.4, 4.23, 22.2], [-4.41, 2.54, 23.53], [-2.95, 3.39, 25.04], [-4.4, 4.18, 25.26], [-5.87, 3.39, 6.69], [-5.87, -3.39, 7.04], [-7.34, 2.55, 8.49], [-5.87, 3.39, 9.89], [-5.87, -3.39, 10.36], [-5.87, 3.39, 11.65], [-5.87, -3.39, 12.13], [0.0, 0.0, 13.53], [-5.87, 3.39, 14.93], [-5.87, -3.39, 15.41], [-5.87, 3.39, 16.71], [-5.87, -3.39, 17.19], [0.0, 0.0, 18.58], [-5.87, 3.39, 19.98], [-5.87, -3.39, 20.46], [-5.87, 3.41, 21.75], [-5.88, -3.38, 22.23], [-5.88, -5.04, 23.6], [-5.87, 3.38, 25.04], [-6.0, -3.48, 25.69], [-5.87, -1.7, 6.69], [-1.47, 4.24, 7.04], [-1.46, 2.55, 8.49], [-5.87, -1.69, 9.89], [-1.47, 4.24, 10.36], [-5.87, -1.7, 11.65], [-1.47, 4.24, 12.13], [-1.47, 2.54, 13.53], [-5.87, -1.7, 14.93], [-1.47, 4.24, 15.41], [-5.87, -1.7, 16.71], [-1.47, 4.24, 17.19], [-1.47, 2.54, 18.58], [-5.87, -1.7, 19.98], [-1.47, 4.24, 20.46], [-5.87, -1.7, 21.76], [-1.46, 4.23, 22.23], [-1.43, 2.58, 23.71], [-5.87, -1.7, 25.25], [-1.48, 4.39, 25.69], [-1.47, 5.94, 6.69], [-1.47, -0.85, 7.04], [-2.93, 5.09, 8.49], [-1.46, 5.94, 9.89], [-1.47, -0.85, 10.36], [-1.47, 5.94, 11.65], [-1.47, -0.85, 12.13], [-2.94, 5.09, 13.53], [-1.47, 5.94, 14.93], [-1.47, -0.85, 15.41], [-1.47, 5.94, 16.71], [-1.47, -0.85, 17.19], [-2.94, 5.09, 18.58], [-1.47, 5.94, 19.98], [-1.47, -0.85, 20.46], [-1.46, 5.94, 21.76], [-1.47, -0.85, 22.21], [-2.89, 5.07, 23.6], [-1.44, 6.03, 25.0], [-1.47, -0.85, 25.29], [-2.94, 0.84, 47.07], [-0.74, 1.27, 46.43], [-1.47, -0.85, 44.42], [-2.94, 0.84, 42.41], [-0.74, 1.27, 41.74], [-2.94, 0.85, 39.92], [-0.73, 1.27, 39.24], [-1.47, -0.85, 37.24], [-2.94, 0.85, 35.24], [-0.74, 1.27, 34.56], [-2.94, 0.85, 32.74], [-0.74, 1.27, 32.09], [-1.47, -0.85, 29.99], [-2.88, 0.93, 28.06], [-0.43, 1.3, 27.34], [-6.61, 2.11, 47.07], [-4.41, 2.54, 46.43], [-5.14, 0.42, 44.42], [-6.61, 2.11, 42.41], [-4.41, 2.54, 41.74], [-6.61, 2.12, 39.92], [-4.41, 2.54, 39.24], [-5.14, 0.42, 37.24], [-6.61, 2.12, 35.24], [-4.41, 2.54, 34.56], [-6.61, 2.12, 32.74], [-4.41, 2.54, 32.08], [-5.12, 0.43, 30.09], [-6.58, 2.02, 28.07], [-4.41, 2.54, 27.74], [-3.67, 4.66, 47.07], [-1.47, 5.08, 46.43], [-2.21, 2.96, 44.42], [-3.67, 4.66, 42.41], [-1.47, 5.08, 41.74], [-3.67, 4.66, 39.92], [-1.47, 5.09, 39.24], [-2.2, 2.97, 37.24], [-3.67, 4.66, 35.24], [-1.47, 5.08, 34.56], [-3.67, 4.66, 32.74], [-1.47, 5.09, 32.09], [-2.22, 2.99, 30.09], [-3.78, 4.68, 28.06], [-1.6, 4.8, 27.34], [-5.88, -1.7, 47.07], [-3.67, -1.28, 46.43], [-4.41, -3.4, 44.42], [-5.88, -1.7, 42.41], [-3.67, -1.28, 41.74], [-5.88, -1.7, 39.92], [-3.67, -1.27, 39.24], [-4.41, -3.39, 37.24], [-5.88, -1.7, 35.24], [-3.67, -1.28, 34.56], [-5.88, -1.7, 32.74], [-3.67, -1.28, 32.09], [-4.42, -3.41, 30.09], [-5.88, -1.7, 28.17], [-3.85, -1.02, 27.34]], "relaxed_positions_A": [[-2.93, -1.7, 6.69], [-4.4, -0.85, 7.04], [-4.4, -2.54, 8.49], [-2.93, -1.69, 9.89], [-4.4, -0.85, 10.36], [-2.94, -1.7, 11.65], [-4.41, -0.85, 12.13], [-4.41, -2.54, 13.53], [-2.94, -1.7, 14.93], [-4.41, -0.85, 15.41], [-2.94, -1.7, 16.71], [-4.41, -0.85, 17.19], [-4.41, -2.54, 18.58], [-2.94, -1.7, 19.98], [-4.41, -0.85, 20.46], [-2.94, -1.71, 21.76], [-4.41, -0.86, 22.25], [-4.45, -2.53, 23.71], [-2.87, -1.77, 25.02], [-4.27, -0.92, 25.7], [-4.4, 0.85, 6.69], [-5.87, 1.7, 7.04], [-5.87, 0.0, 8.49], [-4.4, 0.85, 9.89], [-5.87, 1.7, 10.36], [-4.41, 0.85, 11.65], [-5.87, 1.7, 12.13], [-5.87, 0.0, 13.53], [-4.41, 0.85, 14.93], [-5.87, 1.7, 15.41], [-4.41, 0.85, 16.71], [-5.87, 1.7, 17.19], [-5.87, 0.0, 18.58], [-4.41, 0.85, 19.98], [-5.87, 1.7, 20.46], [-4.42, 0.84, 21.75], [-5.87, 1.7, 22.22], [-5.86, -0.05, 23.71], [-4.4, 0.85, 25.07], [-5.82, 1.73, 25.28], [-1.47, 0.85, 6.69], [-2.94, 1.7, 7.04], [-2.93, 0.0, 8.49], [-1.46, 0.85, 9.89], [-2.93, 1.7, 10.36], [-1.47, 0.85, 11.65], [-2.94, 1.7, 12.13], [-2.94, 0.0, 13.53], [-1.47, 0.85, 14.93], [-2.94, 1.7, 15.41], [-1.47, 0.85, 16.71], [-2.94, 1.7, 17.19], [-2.94, 0.0, 18.58], [-1.47, 0.85, 19.98], [-2.94, 1.7, 20.46], [-1.48, 0.86, 21.76], [-2.94, 1.69, 22.22], [-2.97, -0.03, 23.61], [-1.57, 0.82, 25.02], [-2.99, 1.72, 25.28], [-2.93, 3.39, 6.69], [-4.4, 4.24, 7.04], [-4.4, 2.55, 8.49], [-2.93, 3.39, 9.89], [-4.4, 4.24, 10.36], [-2.94, 3.39, 11.65], [-4.41, 4.24, 12.13], [-4.41, 2.54, 13.53], [-2.94, 3.39, 14.93], [-4.41, 4.24, 15.41], [-2.94, 3.39, 16.71], [-4.41, 4.24, 17.19], [-4.41, 2.54, 18.58], [-2.94, 3.39, 19.98], [-4.41, 4.24, 20.46], [-2.92, 3.38, 21.75], [-4.4, 4.24, 22.22], [-4.41, 2.54, 23.53], [-2.95, 3.39, 25.07], [-4.4, 4.18, 25.28], [-5.87, 3.39, 6.69], [-5.87, -3.39, 7.04], [-7.34, 2.55, 8.49], [-5.87, 3.39, 9.89], [-5.87, -3.39, 10.36], [-5.87, 3.39, 11.65], [-5.87, -3.39, 12.13], [0.0, 0.0, 13.53], [-5.87, 3.39, 14.93], [-5.87, -3.39, 15.41], [-5.87, 3.39, 16.71], [-5.87, -3.39, 17.19], [0.0, 0.0, 18.58], [-5.87, 3.39, 19.98], [-5.87, -3.39, 20.46], [-5.87, 3.41, 21.75], [-5.88, -3.38, 22.25], [-5.88, -5.04, 23.61], [-5.87, 3.38, 25.07], [-6.0, -3.48, 25.7], [-5.87, -1.7, 6.69], [-1.47, 4.24, 7.04], [-1.46, 2.55, 8.49], [-5.87, -1.69, 9.89], [-1.47, 4.24, 10.36], [-5.87, -1.7, 11.65], [-1.47, 4.24, 12.13], [-1.47, 2.54, 13.53], [-5.87, -1.7, 14.93], [-1.47, 4.24, 15.41], [-5.87, -1.7, 16.71], [-1.47, 4.24, 17.19], [-1.47, 2.54, 18.58], [-5.87, -1.7, 19.98], [-1.47, 4.24, 20.46], [-5.87, -1.7, 21.76], [-1.46, 4.24, 22.25], [-1.43, 2.58, 23.71], [-5.87, -1.7, 25.3], [-1.48, 4.39, 25.7], [-1.47, 5.94, 6.69], [-1.47, -0.85, 7.04], [-2.93, 5.09, 8.49], [-1.46, 5.94, 9.89], [-1.47, -0.85, 10.36], [-1.47, 5.94, 11.65], [-1.47, -0.85, 12.13], [-2.94, 5.09, 13.53], [-1.47, 5.94, 14.93], [-1.47, -0.85, 15.41], [-1.47, 5.94, 16.71], [-1.47, -0.85, 17.19], [-2.94, 5.09, 18.58], [-1.47, 5.94, 19.98], [-1.47, -0.85, 20.46], [-1.46, 5.94, 21.76], [-1.47, -0.85, 22.22], [-2.89, 5.07, 23.61], [-1.44, 6.03, 25.02], [-1.47, -0.85, 25.3], [-2.94, 0.84, 47.12], [-0.74, 1.27, 46.48], [-1.47, -0.85, 44.47], [-2.94, 0.84, 42.46], [-0.74, 1.27, 41.79], [-2.94, 0.85, 39.97], [-0.74, 1.27, 39.29], [-1.47, -0.85, 37.29], [-2.94, 0.85, 35.29], [-0.74, 1.27, 34.61], [-2.94, 0.85, 32.8], [-0.74, 1.27, 32.12], [-1.47, -0.85, 30.04], [-2.87, 0.93, 28.08], [-0.45, 1.29, 27.38], [-6.61, 2.11, 47.12], [-4.41, 2.54, 46.48], [-5.15, 0.42, 44.47], [-6.61, 2.11, 42.46], [-4.41, 2.54, 41.79], [-6.61, 2.12, 39.97], [-4.41, 2.54, 39.29], [-5.14, 0.42, 37.29], [-6.61, 2.12, 35.29], [-4.41, 2.54, 34.61], [-6.61, 2.12, 32.8], [-4.41, 2.54, 32.11], [-5.12, 0.42, 30.14], [-6.58, 2.02, 28.08], [-4.41, 2.54, 27.79], [-3.67, 4.66, 47.12], [-1.47, 5.08, 46.48], [-2.21, 2.97, 44.47], [-3.67, 4.66, 42.46], [-1.47, 5.09, 41.79], [-3.67, 4.66, 39.97], [-1.47, 5.09, 39.29], [-2.2, 2.97, 37.29], [-3.67, 4.66, 35.29], [-1.47, 5.09, 34.61], [-3.67, 4.66, 32.8], [-1.47, 5.09, 32.12], [-2.21, 2.99, 30.14], [-3.77, 4.68, 28.08], [-1.6, 4.83, 27.38], [-5.88, -1.7, 47.12], [-3.68, -1.28, 46.48], [-4.41, -3.39, 44.47], [-5.88, -1.7, 42.46], [-3.67, -1.27, 41.79], [-5.88, -1.7, 39.97], [-3.67, -1.27, 39.29], [-4.41, -3.39, 37.29], [-5.88, -1.7, 35.29], [-3.67, -1.27, 34.61], [-5.88, -1.7, 32.8], [-3.67, -1.28, 32.12], [-4.42, -3.41, 30.14], [-5.88, -1.7, 28.18], [-3.83, -1.03, 27.38]], "largest_force_eV_per_A": 0.033}, "notes_on_the_results": {"warnings": ["In the slab of La₂O₂S, the elements' potentials have shifted from the bulk's by amounts that differ by 0.39 eV, and their mean places its edges."]}, "run_times": ["structure search with the learned potential PET-MAD and D3 (200 atoms): 355 s on 16 vCPUs (AMD EPYC).", "r²SCAN+rVV10 potentials and edges of a bulk crystal in our DFT code, 2 runs (5 atoms): 4 to 5 s each on 16 vCPUs (AMD EPYC).", "HSE06 band edges of a bulk crystal in our DFT code, 2 runs (5 atoms): 5 to 8 s each on 16 vCPUs (AMD EPYC).", "r²SCAN+rVV10 relaxation of a slab in our DFT code, 3 runs (60 to 200 atoms): 44 to 920 s each on 16 vCPUs (AMD EPYC, Intel Xeon).", "r²SCAN+rVV10 single point of a slab in our DFT code, 3 runs (60 to 200 atoms): 25 to 295 s each on 16 vCPUs (AMD EPYC)."]}